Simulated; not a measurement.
{"formula": "SiAsSe3", "space_group": "R-3", "property": "band gap", "method": {"name": "HSE06, without phonons or spin–orbit coupling, but for the values that name the coupling", "program": "dft", "known_error": "In our tests on 150 semiconductors to which it gave 1 to 4 eV, HSE06 missed the measured gap by 0.3 eV on average, and was up to about 1 eV too narrow in ionic ones."}, "notes": ["HSE06's band edges were sought on its k-mesh, at points where the ground state's bands lie at or near their edges, and where its own levels pointed to a narrower gap. So a place that symmetry doesn't fix is usually taken from those bands, and is only rough.", "Coordinates of k are in the reciprocal axes of the conventional cell."], "caution": "The crystal's structure or ground state is in some doubt; see the notes after the results.", "values": {"band_gap_eV": 1.77, "gap_type": "indirect", "valence_top_at": "near k = (0.05, 0.03, 1.49)", "conduction_bottom_at": "near k = (0.3, 0.25, 0.2)", "least_direct_gap_eV": 1.91, "least_direct_gap_at": "zone-boundary point k = (0, 0, 1.5)", "band_gap_with_spin_orbit_eV": 1.75}, "structure": {"cell": {"a": 6.425, "c": 21.658}, "sites": [["As", "6c", 0, 0, 0.1943], ["Si", "6c", 0, 0, 0.447], ["Se", "18f", -0.0115, 0.3287, 0.5893]], "relaxed_in": "r²SCAN+rVV10", "starting_structure": "a guess, made by putting other elements into a known structure and scaling its cell"}, "ground_state": {"method": "r²SCAN+rVV10", "program": "dft", "energy_above_hull_meV_per_atom": 66, "band_gap_eV": 1.37, "magnetic_order": "none"}, "notes_on_the_results": {"notes": ["The gap with spin–orbit coupling is HSE06's, less the 0.02 eV that the coupling takes from the gap in r²SCAN on this structure.", "The remaining notes are on the crystal's structure and ground state.", "The crystal's relaxation moved far from the starting structure."]}, "run_times": {"this_property": ["HSE06 single point with band energies (10 atoms, 81 k-points, bands at 5 k-points): 29 s on 16 vCPUs (AMD EPYC).", "r²SCAN single point, 2 runs (10 atoms): 8 s (50 k-points) and 15 s (196 k-points) on 4 vCPUs (AMD EPYC).", "r²SCAN single point with band energies, 3 runs (10 atoms, 50 k-points): from 12 s (bands at 49 k-points) to 16 s (bands at 64 k-points) on 4 vCPUs (AMD EPYC), summing to 42 s.", "r²SCAN+SOC single point with band energies (10 atoms, 50 k-points, with a search for the band edges over many further k-points): 10 s on 16 vCPUs (AMD EPYC).", "Together these used 15 vCPU-minutes.", "Of these, the runs added for a study of the band edges with spin–orbit coupling (methods run: r²SCAN, r²SCAN+SOC) used 7.0 vCPU-minutes.", "A calculation may also rest on runs that weren't added for it."]}}